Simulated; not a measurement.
{"series": "The cleavage of fcc crystals on (1 1 1), with Co on their sites, 1 in 4 cells", "what_changes": "the crystal", "about": "These values are gathered from the members' own records, and the series may have further members that aren't given here. A pair of members is compared in the methods that have both. The methods disagree on it if two put it in opposite orders, each by more than any stated margin, and it's otherwise too close to tell if one is within that margin. Signs are counted likewise. A percentage is null where the mean size is within the margin. Agreement between methods doesn't show that they're right.", "quantities": [{"quantity": "the change in the relaxed work of separation, in eV for each guest", "methods_and_checks": ["The work of separation is the energy to part the crystal at a cut, per unit area, and so is the sum of the two new faces' energies. The rigid one moves the two sides apart with no atom relaxed, and the traction is its slope with the opening. The relaxed work's change for each guest is the guest's energy on the new face less that in the crystal, which is the segregation energy in Rice and Wang's theory of embrittlement. A negative one weakens the crystal. The number of guests is fixed, as in a fast fracture, and every cell is neutral. r²SCAN relaxed a member in VASP 6.6.1 (a patched build), and any other functional is a single point on its structures, strained to its own lattice but for HSE06 and r²SCAN+rVV10. On the cases calculated so far, the main method missed its check against published measurements, most of them taken from abstracts or at second hand: against solutes' measured enthalpies of segregation to elements' surfaces, the sign was right in 63 of 69. The size was off by 85% (0.33 eV) at the median of 30, and typically 1.7 times the measured one, and the order was right in 87% of the pairs whose measurements differ by over 30%."], "members": [{"member": "Al", "note": "From either of two starts, a single point for PBEsol's value kept under half the moments of the state that it repeats, so it may be another magnetic state's. From either of two starts, a single point for RPBE's value kept under half the moments of the state that it repeats, so it may be another magnetic state's.", "r2SCAN": 0.26, "PBEsol": 0.37, "RPBE": 0.29, "r2SCAN+rVV10": 0.29}, {"member": "Rh", "note": "r²SCAN gave the host's atoms at the faces moments of up to 0.67 μB, though the crystal isn't a magnet. It tends to overstate metals' magnetism.", "r2SCAN": -0.08, "PBEsol": 0.0, "RPBE": 0.01, "r2SCAN+rVV10": -0.11}], "agreement": {"margin": 0.03, "all methods": {"on_each_member's_sign": {"agree": 1, "disagree": 0, "too_close_to_tell": 1}, "on_each_pair's_order": {"agree": 1, "disagree": 0}}, "PBEsol against r2SCAN": {"on_each_member's_sign": {"agree": 1, "disagree": 0, "too_close_to_tell": 1}, "on_each_pair's_order": {"agree": 1, "disagree": 0}, "mean_difference": 0.095, "mean_absolute_difference_as_percent_of_the_mean_size": 55.9, "mean_absolute_difference_in_changes_between_members_as_percent_of_their_mean_size": 8.8}, "RPBE against r2SCAN": {"on_each_member's_sign": {"agree": 1, "disagree": 0, "too_close_to_tell": 1}, "on_each_pair's_order": {"agree": 1, "disagree": 0}, "mean_difference": 0.06, "mean_absolute_difference_as_percent_of_the_mean_size": 35.3, "mean_absolute_difference_in_changes_between_members_as_percent_of_their_mean_size": 17.6}, "r2SCAN+rVV10 against r2SCAN": {"on_each_member's_sign": {"agree": 2, "disagree": 0}, "on_each_pair's_order": {"agree": 1, "disagree": 0}, "mean_difference": 0.0, "mean_absolute_difference_as_percent_of_the_mean_size": 17.6, "mean_absolute_difference_in_changes_between_members_as_percent_of_their_mean_size": 17.6}}}, {"quantity": "the change in the peak of the rigid traction, in per cent", "methods_and_checks": ["The work of separation is the energy to part the crystal at a cut, per unit area, and so is the sum of the two new faces' energies. The rigid one moves the two sides apart with no atom relaxed, and the traction is its slope with the opening. The relaxed work's change for each guest is the guest's energy on the new face less that in the crystal, which is the segregation energy in Rice and Wang's theory of embrittlement. A negative one weakens the crystal. The number of guests is fixed, as in a fast fracture, and every cell is neutral. r²SCAN relaxed a member in VASP 6.6.1 (a patched build), and any other functional is a single point on its structures, strained to its own lattice but for HSE06 and r²SCAN+rVV10. On the cases calculated so far, the main method missed its check against published measurements, most of them taken from abstracts or at second hand: against solutes' measured enthalpies of segregation to elements' surfaces, the sign was right in 63 of 69. The size was off by 85% (0.33 eV) at the median of 30, and typically 1.7 times the measured one, and the order was right in 87% of the pairs whose measurements differ by over 30%."], "members": [{"member": "Al", "note": "From either of two starts, a single point for PBEsol's value kept under half the moments of the state that it repeats, so it may be another magnetic state's. From either of two starts, a single point for RPBE's value kept under half the moments of the state that it repeats, so it may be another magnetic state's.", "r2SCAN": 16.8, "PBEsol": 27.5, "RPBE": 24.7, "r2SCAN+rVV10": 16.9}, {"member": "Rh", "note": "r²SCAN gave the host's atoms at the faces moments of up to 0.67 μB, though the crystal isn't a magnet. It tends to overstate metals' magnetism.", "r2SCAN": -1.6, "PBEsol": -1.6, "RPBE": -1.3, "r2SCAN+rVV10": -1.8}], "agreement": {"margin": 1.0, "all methods": {"on_each_member's_sign": {"agree": 2, "disagree": 0}, "on_each_pair's_order": {"agree": 1, "disagree": 0}}, "PBEsol against r2SCAN": {"on_each_member's_sign": {"agree": 2, "disagree": 0}, "on_each_pair's_order": {"agree": 1, "disagree": 0}, "mean_difference": 5.35, "mean_absolute_difference_as_percent_of_the_mean_size": 58.2, "mean_absolute_difference_in_changes_between_members_as_percent_of_their_mean_size": 58.2}, "RPBE against r2SCAN": {"on_each_member's_sign": {"agree": 2, "disagree": 0}, "on_each_pair's_order": {"agree": 1, "disagree": 0}, "mean_difference": 4.1, "mean_absolute_difference_as_percent_of_the_mean_size": 44.6, "mean_absolute_difference_in_changes_between_members_as_percent_of_their_mean_size": 41.3}, "r2SCAN+rVV10 against r2SCAN": {"on_each_member's_sign": {"agree": 2, "disagree": 0}, "on_each_pair's_order": {"agree": 1, "disagree": 0}, "mean_difference": -0.05, "mean_absolute_difference_as_percent_of_the_mean_size": 1.6, "mean_absolute_difference_in_changes_between_members_as_percent_of_their_mean_size": 1.6}}}]}